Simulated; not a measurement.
{"formula": "BaBiVO5", "space_group": "P-1", "property": "Bader charges", "method": {"name": "r²SCAN, with Bader's analysis of the density", "program": "our DFT code", "known_error": "In our tests on over 100 crystals, our DFT code's and VASP's mean charges of an element differed by 0.01 e in the median, and by about 0.3 e at most, in perchlorates, where our DFT code's match a calculation with all the electrons."}, "notes": ["Sites are numbered by element in the order of the structure's list, and are given only where an element's atoms differ by 0.05 e or more.", "A Bader charge is not an oxidation state: in a salt it's usually smaller, and in an alloy it also counts how the atoms share the space.", "Our own script averages the atoms' charges, and gives any maximum of the density on a bond between two like atoms of a non-metal or metalloid to those atoms.", "The values leave out spin–orbit coupling.", "The remaining notes are on the crystal's structure and ground state.", "With spin–orbit coupling a gap in r²SCAN is usually too narrow, so it needn't be nearer the real one than the gap without."], "values": {"mean_charges_e": {"Ba": 1.65, "Bi": 1.94, "V": 2.23, "O": -1.16}, "charges_of_unlike_sites_e": {"O1": -1.13, "O2": -1.1, "O3": -1.26, "O4": -1.17, "O5": -1.17}, "mean_basin_volumes_Å3": {"Ba": 24.0, "Bi": 22.4, "V": 7.6, "O": 16.8}}, "structure": {"cell": {"a": 6.182, "b": 7.26, "c": 7.247, "alpha": 106.83, "beta": 101.57, "gamma": 109.85}, "sites": [["Ba", "2i", 0.1899, 0.3349, 0.1258], ["Bi", "2i", 0.3939, 0.9572, 0.7473], ["V", "2i", 0.1756, 0.3571, 0.652], ["O", "2i", 0.0369, 0.1827, 0.4018], ["O", "2i", 0.0339, 0.6413, 0.2328], ["O", "2i", 0.2737, 0.9685, 0.9989], ["O", "2i", 0.3432, 0.6066, 0.6607], ["O", "2i", 0.3814, 0.2949, 0.7927]], "relaxed_in": "r²SCAN", "starting_structure": "a guess, made by putting other elements into another crystal's structure, and relaxing or resizing it with learned potentials"}, "ground_state": {"method": "r²SCAN", "program": "our DFT code", "energy_above_hull_meV_per_atom": 0, "magnetic_order": "none"}, "notes_on_the_results": {"notes": ["The remaining notes are on the crystal's structure and ground state.", "Without spin–orbit coupling, a wide gap in r²SCAN of an oxide of Bi is typically within about 10% of the measured edge of absorption."]}, "run_times": {"this_property": ["Our DFT code, r²SCAN single point with Bader charges (16 atoms, 150 k-points): 14 s on 16 vCPUs (AMD EPYC)."]}}